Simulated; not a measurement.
{"formula": "La6TiGe2S14", "space_group": "P3", "property": "surface energy and band edges", "of": {"face": "(0 0 0 1)", "terminations": ["Ge, with 3 S (out of 4 S) at 0.87 Å and La3S3 at 2.46 Å beneath it as cut", "S (out of 4 S), with 3 La at 1.25 Å beneath it as cut"]}, "method": {"name": "r²SCAN on a slab, with HSE06 for the band edges that are marked so", "program": "dft"}, "notes": ["The cut isn't flat, but goes round some atoms.", "The cut breaks 9.7 La–S (3.07 to 3.27 Å) and 2.1 Ge–S (2.18 Å) bonds per nm², for the two new faces together.", "The slab's two sides differ, so its energy and stress are their means, and any pair of numbers is in the order of the terminations.", "The slab is bare and stoichiometric. A learned potential (PET-OMat) chose its cut and starting positions, from which r²SCAN relaxed it, with its middle held.", "The remaining notes are on the crystal's structure and ground state.", "r²SCAN can choose the wrong magnetic order, or give one to a crystal that really has none."], "caution": "Some of these results are doubtful; see the notes after them.", "values": {"mean_surface_energy_J_per_m2": null, "ionisation_energy_eV": null, "electron_affinity_eV": null}, "structure": {"cell": {"a": 10.375, "c": 5.858}, "sites": [["La", "3d", 0.1257, 0.3569, 0], ["La", "3d", 0.3558, 0.2299, 0.5042], ["Ti", "1a", 0, 0, 0.2345], ["Ge", "1b", "1/3", "2/3", 0.5814], ["Ge", "1c", "2/3", "1/3", 0.0895], ["S", "1b", "1/3", "2/3", 0.2095], ["S", "1c", "2/3", "1/3", 0.7173], ["S", "3d", 0.0865, 0.2417, 0.4707], ["S", "3d", 0.1083, 0.5877, 0.7297], ["S", "3d", 0.2417, 0.158, 0.001], ["S", "3d", 0.522, 0.1081, 0.2365]], "relaxed_in": "r²SCAN", "starting_structure": "a guess, made by putting other elements into another crystal's structure, and relaxing or resizing it with learned potentials", "slab": {"atoms": 92, "thickness_A": 23.4, "surface_cell": {"a": 10.37, "b": 10.37, "gamma": 120.0}}}, "ground_state": {"method": "r²SCAN", "program": "dft", "energy_above_hull_meV_per_atom": 0, "magnetic_order": "antiferromagnetic"}, "notes_on_the_results": {"notes": ["Those differ slightly, which adds to the error of any difference between the runs, and can by itself fail a check.", "The slab, or the cell that it's set against, may not have kept the crystal's state of spins and orbitals, since the slab has under a quarter of that cell's gap. So its figures are unreliable, and none is given as a value.", "The remaining notes are on the crystal's structure and ground state.", "Without a U, the gap in r²SCAN of a compound with moments on an open d shell can be several times too narrow."], "on_the_method": {"known_error": "None applies, since it gives no value."}}, "run_times": {"this_property": ["The learned potential PET-OMat, first guess at the structure, which DFT may not use (46 atoms): 14 s on 4 vCPUs (AMD EPYC).", "The learned potential PET-OMat, screening and relaxations of candidate slabs, 5 runs: from 10 s (at most 96 atoms) to 7.9 min (at most 200 atoms, 7 faces) on 16 vCPUs (AMD EPYC), summing to 15 min.", "r²SCAN single point, 3 runs (spin-polarised, cell with vacuum): from 70 s (46 atoms, 4 k-points) to 15 min (92 atoms, 9 k-points) on 16 vCPUs (AMD EPYC), summing to 22 min.", "r²SCAN single point, 2 runs (92 atoms, 36 k-points, spin-polarised, cell with vacuum): 25 to 27 min each on 32 vCPUs (AMD EPYC).", "r²SCAN single point, 11 runs (spin-polarised): from 30 s (46 atoms, 3×3×3 k-mesh) to 7.7 min (138 atoms, 9 k-points, cell with vacuum) on 16 vCPUs (AMD EPYC), summing to 29 min.", "r²SCAN single point, 14 runs (spin-polarised): from 3.0 min (46 atoms, 240 k-points) to 84 min (230 atoms, 18 k-points, cell with vacuum) on 32 vCPUs, summing to 8.6 h.", "r²SCAN relaxation in a fixed cell, 4 runs (spin-polarised, cell with vacuum): from 12 min (46 atoms, 16 k-points, 5 steps) to 84 min (92 atoms, 16 k-points, 8 steps) on 16 vCPUs (AMD EPYC), summing to 2.1 h.", "r²SCAN relaxation in a fixed cell (184 atoms, 6 k-points, spin-polarised, cell with vacuum, 9 steps): 8.1 h on 32 vCPUs (AMD EPYC).", "HSE06 single point with band energies (46 atoms, 9 k-points, bands at 2 k-points, spin-polarised): 2.5 min on 32 vCPUs (AMD EPYC).", "r²SCAN single point with band energies, 3 runs (spin-polarised): from 14 s (46 atoms, 9 k-points, bands at 1 k-point) to 15 min (138 atoms, 9 k-points, bands at 14 k-points, cell with vacuum) on 16 vCPUs (AMD EPYC), summing to 16 min.", "r²SCAN single point with band energies, 2 runs (spin-polarised, cell with vacuum): 68 min (230 atoms, 18 k-points, bands at 10 k-points) and 86 min (184 atoms, 24 k-points, bands at 14 k-points) on 32 vCPUs (Intel Xeon).", "HSE06 single point, 3 runs (4 k-points, spin-polarised, cell with vacuum): from 7.9 min (46 atoms) to 32 min (92 atoms) on 16 vCPUs (AMD EPYC), summing to 57 min.", "r²SCAN relaxation in a fixed cell, 3 runs (92 atoms, 6 k-points, spin-polarised, cell with vacuum): from 2.1 min (5 steps) to 10 min (8 steps) on 16 vCPUs (AMD EPYC), summing to 22 min.", "r²SCAN relaxation in a fixed cell, 6 runs (spin-polarised, cell with vacuum): from 5.8 min (138 atoms, 6 k-points, 5 steps) to 2.0 h (230 atoms, 8 k-points, 16 steps) on 32 vCPUs, summing to 4.0 h.", "Together these used 851 vCPU-hours.", "These runs were for 6 cuts of its faces together."]}}